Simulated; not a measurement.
{"property": "nucleation of a metal on a surface: a small cluster, flat against heaped", "metal": "Cu", "atoms": 5, "substrate": "a free monolayer of MoS₂, with one top S in 16 missing", "series": ["Cu clusters on a free monolayer of MoS₂, with one top S in 16 missing, by the number of atoms", "Clusters of 5 atoms on a free monolayer of MoS₂, with one top S in 16 missing, by the metal", "Clusters of 5 Cu atoms, by the substrate"], "slab": "The sheet has the bulk crystal's lattice, and one atom is held so that it can't drift. Its cell has 47 atoms.", "method": "Plane-wave PAW DFT, with a dipole correction, a 2×2 k-mesh and 0.03 eV of Gaussian smearing, from which the energies are extrapolated to none. r²SCAN+rVV10 (cutoff 450 eV) chose the structures. PBEsol (420 eV) and rev-vdW-DF2 (420 eV) relaxed those again wherever they give a value, with no wider search. All are on r²SCAN+rVV10's lattice. In the DFT code each final energy had a search for lower electronic states with collinear spins, which doesn't try every magnetic order. There is no spin–orbit, zero-point or thermal term, and no vibrations were calculated. The free atom is in each method's lowest state, which needn't be the real atom's.", "search": "The learned potentials PET-MAD-S v1.6.0 and PET-OMat-S v1.0.0 (with D3) and a third one relaxed 470 random, grown and altered starts, and any that split or came within 4.3 Å of its periodic image was dropped. r²SCAN+rVV10 at 450 eV on a 1×1 k-mesh shifted off Γ began to relax 20 of their low structures, and went on with 8, of which 4 had the full settings. A potential also chose some of the relaxations' steps, but every structure here ends on DFT's own forces (at most 0.06 eV/Å, or 0.08 in the other relaxed methods).", "definitions": "A cluster is heaped if an atom sits on top of others, or stands over 1.2 Å above one and clearly further from the slab, so an upright one counts. Any other is called flat, and can be tilted, puckered or even three-dimensional. Either may be a saddle. One under which a bond of the slab has parted counts apart, as reacted. Reactions, alloying and defects weren't searched for. But for their difference, the energies are of the lower of flat and heaped, and a positive binding is a gain.", "known_errors": "This method missed our own marks against measurements. In r²SCAN+rVV10, dimers' binding on metals had a median error of 47% (0.09 eV; always guessing the measured median gives 34%), too strong in 6 of 14, with the right sign in 10 of 11 changes over 0.1 eV. Lone atoms' binding, nearly all on metals, had a median error of 26% (0.53 eV; always guessing the measured median gives 15%), too strong in 21 of 26, with the right sign in 48 of 62 changes over 0.1 eV. Whether the flat cluster of six is the lower gave the observed wetting in 50 of 59 pairs, and wrongly said 'wets' in 9 and 'does not wet' in 0, while guessing that metals alone are wetted gets 50. No nitride, silica or passivated face was among these. A search of twice the effort from another seed, on 25 random pairs of this sort, ended over 0.1 eV lower for 8 of 129 structures and as much higher for 1 (by at most 1.2 eV, or 11% of that one's binding against free atoms). It found 6 forms that the first hadn't, and missed 3. With a denser mesh (and a metal one layer thicker) or a wider sheet, the binding per atom of 12 clusters of four against free atoms moved by at most 0.09 eV (2%). Heaped less flat moved by at most 0.11 eV (10% of its mean size), but for one case whose new search missed the lowest heap, by 2.0 eV.", "doubts": ["The lone adatom sits in the cell's one vacancy, so a binding against lone adatoms or smaller clusters sets one cluster on one vacancy against parts that each have their own. It's far weaker than the binding of an atom that arrives over the perfect sheet, and a negative value doesn't mean that the atoms repel."], "note": "Its flat form's atoms differ in height by 1.6 Å, so that form isn't a level layer.", "energies_eV": {"heaped less flat, for the whole cluster (positive if flat is lower)": {"r²SCAN+rVV10": -0.83, "PBEsol": -0.83, "rev-vdW-DF2": -0.64}, "binding per atom, against lone adatoms": {"r²SCAN+rVV10": -0.32, "PBEsol": -0.28, "rev-vdW-DF2": -0.33}, "binding of the last atom, against a lone adatom": {"r²SCAN+rVV10": -0.82, "PBEsol": -0.62, "rev-vdW-DF2": -0.69}, "energy per atom over the bulk metal": {"r²SCAN+rVV10": 1.15, "PBEsol": 1.08, "rev-vdW-DF2": 1.04}, "binding per atom, against free atoms": {"r²SCAN+rVV10": 2.99, "PBEsol": 2.99, "rev-vdW-DF2": 2.56}, "binding against two clusters, of 3 and 2 atoms": {"r²SCAN+rVV10": -0.01, "PBEsol": 0.13, "rev-vdW-DF2": 0.27}}, "agreement_on_the_sign": {"heaped less flat, for the whole cluster (positive if flat is lower)": "all 3 methods agree", "binding per atom, against lone adatoms": "all 3 methods agree"}, "structures_in_r²SCAN+rVV10": {"surface_cell_ang": [[12.69, 0.0], [-6.35, 10.99]], "flat": {"shape": "three-dimensional", "raised_atoms": 0, "distances_between_neighbours_ang": [2.27, 2.32, 2.37, 2.37, 2.44, 2.49, 2.7], "each_atom's_nearest_in_the_slab_ang": ["Mo 2.59, Mo 2.66, S 2.74, S 2.90, Mo 2.98", "S 2.35", "S 2.24, S 2.27", "S 2.19", "S 2.36, S 2.39"], "heights_over_the_clean_slab's_highest_atom_but_H_ang": [0.33, 1.82, 1.18, 1.96, 1.66], "largest_move_of_a_slab_atom_but_H_ang": 0.14, "bader_charge_e": 0.79, "atoms'_Hirshfeld_moments_muB": [0.1, 0.0, 0.0, 0.0, 0.0], "moment_of_the_cell_muB": 1.0, "highest_filled_and_lowest_empty_level_on_the_mesh_from_the_vacuum_eV": [-4.82, -4.39], "binding_within_the_cluster_lifted_off_and_frozen_eV": 8.8, "binding_of_that_frozen_cluster_to_the_slab_eV": 5.3, "distance_to_its_periodic_image_ang": 8.2, "atoms_from_its_middle_ang": ["Cu -0.69 1.24 -1.06", "Cu 0.72 -0.09 0.43", "Cu 1.28 2.13 -0.21", "Cu -1.45 -0.78 0.57", "Cu 0.14 -2.50 0.27"], "nearest_slab_atoms_ang": ["S -1.92 -1.35 -1.49", "S 2.94 1.31 -1.47", "S 1.29 4.06 -1.40", "S 1.29 -1.34 -1.47", "S -0.27 -4.12 -1.39", "Mo -1.90 2.20 -3.14", "Mo -0.31 -0.48 -3.04", "S -3.39 1.30 -1.50", "Mo 1.30 2.24 -3.03", "S -1.83 3.97 -1.50"]}, "heaped": {"shape": "three-dimensional", "raised_atoms": 1, "distances_between_neighbours_ang": [2.32, 2.32, 2.33, 2.36, 2.4, 2.4, 2.41, 2.47, 2.57], "each_atom's_nearest_in_the_slab_ang": ["S 2.18", "Mo 2.48, Mo 2.62, Mo 2.76, S 2.77", "S 3.78", "S 2.28, S 2.30", "S 2.21, S 2.33"], "heights_over_the_clean_slab's_highest_atom_but_H_ang": [1.48, 0.2, 2.6, 1.4, 1.32], "largest_move_of_a_slab_atom_but_H_ang": 0.18, "bader_charge_e": 0.77, "atoms'_Hirshfeld_moments_muB": [0.0, 0.1, -0.1, -0.1, -0.1], "moment_of_the_cell_muB": 1.0, "highest_filled_and_lowest_empty_level_on_the_mesh_from_the_vacuum_eV": [-4.36, -3.98], "binding_within_the_cluster_lifted_off_and_frozen_eV": 9.1, "binding_of_that_frozen_cluster_to_the_slab_eV": 5.82, "distance_to_its_periodic_image_ang": 9.4, "atoms_from_its_middle_ang": ["Cu 0.61 -1.27 0.07", "Cu -0.25 0.48 -1.20", "Cu -0.26 0.56 1.20", "Cu -1.81 -0.82 0.00", "Cu 1.70 1.05 -0.08"], "nearest_slab_atoms_ang": ["S 1.56 -2.54 -1.41", "S 3.20 0.18 -1.45", "S -1.67 -2.58 -1.43", "S -3.25 0.19 -1.48", "S 1.55 2.96 -1.41", "Mo -1.70 1.11 -3.10", "Mo 1.55 1.12 -2.99", "Mo -0.06 -1.62 -2.97", "S -1.62 2.86 -1.47", "S -0.04 0.18 -4.52"]}}, "lone_adatom": {"binding_against_the_free_atom_eV": {"r²SCAN+rVV10": 3.31, "PBEsol": 3.27, "rev-vdW-DF2": 2.89}, "in_r²SCAN+rVV10": {"each_atom's_nearest_in_the_slab_ang": ["Mo 2.59, Mo 2.59, Mo 2.59"], "heights_over_the_clean_slab's_highest_atom_but_H_ang": [0.21], "largest_move_of_a_slab_atom_but_H_ang": 0.13, "bader_charge_e": 0.11, "atoms'_Hirshfeld_moments_muB": [0.1], "moment_of_the_cell_muB": 1.0, "highest_filled_and_lowest_empty_level_on_the_mesh_from_the_vacuum_eV": [-5.05, -4.72]}}, "free_atom's_unpaired_electrons": {"r²SCAN+rVV10": 1.0, "PBEsol": 1.0, "rev-vdW-DF2": 1.0, "HSE06+D3(BJ)": 1.0}, "bulk_metal_cohesive_energy_eV": {"r²SCAN+rVV10": 4.14, "PBEsol": 4.08, "rev-vdW-DF2": 3.6}, "clean_slab_in_r²SCAN+rVV10": {"band_edges_from_the_vacuum_on_a_3x3_mesh_through_Gamma_eV": [-6.02, -4.85]}, "other_runs": "Those of the lone adatom, the clean slab and the other references are in this pair's record of two atoms, and each smaller cluster's in its own.", "run_times": ["relaxations with a learned potential, and not DFT, 5 runs (52 atoms): 1 to 13 s each on one shared H100.", "search for a cluster's structures on the learned potential PET-MAD-S v1.6.0 (52 atoms): 249 s on 8 vCPUs (AMD EPYC).", "search for a cluster's structures on the learned potential PET-OMat-S v1.0.0 (52 atoms): 195 s on 8 vCPUs (Intel Xeon).", "r²SCAN+rVV10 points of a first look at a cluster, in the DFT code, 10 runs (52 atoms): 67 to 109 s each on 8 vCPUs (AMD EPYC).", "r²SCAN+rVV10 points of a first look at a cluster (first steps chosen on PET-MAD-S v1.6.0, corrected to them), in the DFT code, 8 runs (52 atoms): 78 to 160 s each on 8 vCPUs (AMD EPYC).", "r²SCAN+rVV10 points of a first look at a cluster (first steps chosen on PET-OMat-S v1.0.0, corrected to them), in the DFT code, 2 runs (52 atoms): 113 to 143 s each on 8 vCPUs (AMD EPYC).", "r²SCAN+rVV10 points that relax a cluster (first steps chosen on PET-OMat-S v1.0.0, corrected to them), in the DFT code, 2 runs (52 atoms): 69 to 109 s each on 8 vCPUs (AMD EPYC).", "r²SCAN+rVV10 points that relax a cluster, in the DFT code, 4 runs (52 atoms): 122 to 173 s each on 8 vCPUs (AMD EPYC).", "r²SCAN+rVV10 points that relax a cluster (first steps chosen on PET-MAD-S v1.6.0, corrected to them), in the DFT code, 2 runs (52 atoms): 72 to 163 s each on 8 vCPUs (AMD EPYC).", "r²SCAN+rVV10 points that relax a cluster, with the search for lower states (first steps chosen on PET-OMat-S v1.0.0, corrected to them), in the DFT code, 2 runs (52 atoms): 201 to 328 s each on 16 vCPUs (AMD EPYC).", "r²SCAN+rVV10 points that relax a cluster, with the search for lower states, in the DFT code (52 atoms): 287 s on 16 vCPUs (AMD EPYC).", "r²SCAN+rVV10 points that relax a cluster, with the search for lower states (first steps chosen on PET-MAD-S v1.6.0, corrected to them), in the DFT code (52 atoms): 356 s on 16 vCPUs (AMD EPYC).", "PBEsol points that relax a cluster, with the search for lower states, in the DFT code (52 atoms): 107 s on 16 vCPUs (AMD EPYC).", "rev-vdW-DF2 points that relax a cluster, with the search for lower states, in the DFT code (52 atoms): 221 s on 16 vCPUs (AMD EPYC).", "r²SCAN+rVV10 single points of a cluster lifted off its slab, with the search for lower states, in the DFT code, 2 runs (5 atoms): 57 to 120 s each on 8 vCPUs (AMD EPYC).", "PBEsol points that relax a cluster, with the search for lower states (first steps chosen on PET-MAD-S v1.6.0, corrected to them), in the DFT code (52 atoms): 179 s on 16 vCPUs (AMD EPYC).", "rev-vdW-DF2 points that relax a cluster, with the search for lower states (first steps chosen on PET-MAD-S v1.6.0, corrected to them), in the DFT code (52 atoms): 276 s on 16 vCPUs (AMD EPYC)."]}